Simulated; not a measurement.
{"property": "binding of a point defect to a dislocation", "host": "Rh", "host_structure": "fcc", "dislocation": "1/2⟨110⟩ 60° dislocation", "burgers_vector": "1/2⟨110⟩, 2.67 Å long", "line": "⟨110⟩", "glide_plane": "{111}", "defect": "S in place of Rh", "series": ["Substitutes for Rh, and its vacancy, at the 1/2⟨110⟩ 60° dislocation in Rh, by defect", "S in place of Rh at the dislocations of Rh, by dislocation", "Substitutional S at the 1/2⟨110⟩ 60° dislocation in fcc elements, by host"], "definition": "The defect's energy in the perfect crystal less that at its best place found at the core, each over the same cell without it, so that a positive value means attraction. The defect is defined by the atoms added and removed, and may take any shape.", "cell": "A periodic cell of 630 atoms, 8.0 Å long along the line, has two straight dislocations of opposite sign. Each lies 24 Å from the nearest other, and the cell was strained to cancel its mean normal stresses across the line, which leaves shear stresses of up to 1.8 GPa. Like dislocations repeat every 41 Å on a glide plane, which makes a split or spread core narrower than a lone one. One dislocation takes the defect.", "method": "Plane-wave PAW DFT in our DFT code, at 0 K, with no vibrations or spin–orbit coupling. Every run has a cutoff of 330 eV (the middle of its fade, and below the program's default for many elements), with our DFT code's larger frozen core for Rh, and Gaussian smearing of 0.25 eV. PBEsol relaxed the structures, at its own lattice. The values in r²SCAN and RPBE are single points on those, scaled to each one's own volume. Each supercell's energy follows our DFT code's search for lower electronic states, magnetic ones included. The reference is a perfect supercell of 243 atoms with the same length along the line. Forces are under 0.02 eV/Å, with the atoms over 11 Å across the line from the defect held, on a 1×1×2 k-mesh that is shifted by a quarter step. Half-shifted meshes of 2×3×8 and 3×3×8 in the two cells, run from the same moments with no new search, change PBEsol's binding by +0.01 eV, which is added to each method's value. They also decide between places within 0.08 eV.", "search": "At the core the learned potential PET-MAD made 42 relaxations, from unlike sites and from random leaps. DFT relaxed 5 structures: the lowest of those and some sites picked for their strain or bonding. The perfect crystal was searched likewise, with 2 in DFT.", "known_errors": "This kind of calculation narrowly missed its check against measurements. r²SCAN gave 9 of 13 bindings within a factor of 1.5 (median error 18%), while H in Al, N in Fe, O in Ta and Ag in Al were 36 to 70% too weak. Differences between like cases had 13 of 16 signs right, but a median error of 53%, where 50% was allowed. That covers only the hosts Al, Fe, Ni, Cu, Ag, Ta and W. In a test with embedded-atom potentials, this cell bound a vacancy 15% more strongly in Al and 26% more strongly in Cu than a cell over twice as wide. In 5 DFT repeats, a line at least half as long again changed the binding by 0.015 eV (3%) on average. In 11 random cases, a search twice as wide and from another seed changed none by over 0.03 eV (3%). On nine bindings in Al, Cu, Mo and W, eight of them in smaller cells, r²SCAN in VASP differed by 0.012 eV (2%) on average, and by at most 0.035 eV (9%). On 27 in Al, Nb and Ta it differed by 0.029 eV (4%) on average, and most for Fe, whose moments differed too: by 0.12 eV (14%) in Ta, and by 0.23 eV in Nb, where our DFT code found no binding. In 58 tests of r²SCAN, PBEsol and RPBE on small cells, these settings gave forces within 0.5% of those at 600 eV with the default cores.", "binding_energy_eV": {"PBEsol": 0.88, "r²SCAN": 0.83, "RPBE": 0.74}, "agreement": "All find attraction. They span 0.14 eV, or 17% of their mean size.", "by_place": {"about": "PBEsol's binding at each unlike place that it relaxed, on the relaxations' mesh, plus the finer meshes' change of the best place's binding. So the other rows can be 0.1 eV off.", "columns": ["x from the core's middle (Å)", "y", "the clean site's volume (% over the crystal's)", "nearest atoms", "binding (eV)"], "rows": [[-2.9, -0.5, -2.5, "7 Rh at 2.26–2.74 Å", 0.88], [5.8, -0.5, -0.8, "6 Rh at 2.28–2.53 Å", 0.82], [-3.5, 1.5, 7.3, "6 Rh at 2.28–2.77 Å", 0.74], [-4.5, -3.4, -3.2, "8 Rh at 2.32–2.80 Å", 0.09], [3.0, -12.2, -0.2, "8 Rh at 2.31–2.81 Å", 0.03, "between the dislocations"]]}, "structures_in_PBEsol": {"about": "Of the main states. Atoms are given in Å from the guest, with z along the line, and at the core y normal to {111}. The crystal's nearest neighbours are 2.67 Å apart. A Löwdin charge depends on its basis, and suits only a comparison of the two places.", "clean_core": {"atoms_unlike_the_crystal's_by_common_neighbour_analysis_in_2.67_ang_of_line": {"hcp": 7, "other": 3}}, "at_the_core": {"ang_from_the_core's_middle": 3.0, "side": "the extra half-plane's (compressed)", "clean_site's_Voronoi_volume_percent_over_the_crystal's": -2.5, "nearest_atoms": "7 Rh at 2.26–2.74 Å", "ang_off_its_site": 0.52, "host_atoms_that_moved_over_0.3_bonds": 0, "Lowdin_charge_e": 0.05, "moment_added_to_the_cell_muB": 0.0, "atoms": ["S 0.00 0.00 0.00", "Rh 0.24 1.89 1.22", "Rh 0.15 1.72 -1.51", "Rh -2.08 -0.38 1.01", "Rh 2.13 -0.42 0.94", "Rh 0.03 -0.45 2.43", "Rh -2.03 -0.36 -1.60", "Rh 2.14 -0.40 -1.67", "Rh 0.74 -2.65 0.91", "Rh -1.47 -2.63 -0.38", "Rh 0.04 -0.51 -3.05", "Rh -2.43 1.90 -0.21", "Rh 0.75 -2.65 -1.75", "Rh 2.75 1.84 -0.19", "Rh -1.48 -2.61 2.30", "Rh -2.34 1.89 2.47", "Rh 2.97 -2.61 -0.46"]}, "in_the_perfect_crystal": {"nearest_atoms": "7 Rh at 2.28–2.82 Å", "ang_off_its_site": 0.53, "host_atoms_that_moved_over_0.3_bonds": 0, "Lowdin_charge_e": 0.0, "moment_added_to_the_cell_muB": 0.0, "atoms": ["S 0.00 0.00 0.00", "Rh -0.17 -0.22 2.27", "Rh 2.17 -0.22 0.88", "Rh -0.96 1.98 0.88", "Rh 1.37 1.96 -0.47", "Rh 0.59 -2.41 0.86", "Rh -2.49 -0.23 0.85", "Rh 2.15 -0.23 -1.81", "Rh -0.96 1.97 -1.81", "Rh -1.73 -2.41 -0.47", "Rh 0.60 -2.41 -1.81", "Rh -2.50 -0.22 -1.81", "Rh -0.18 -0.22 -3.08", "Rh 1.38 1.98 2.23", "Rh -1.72 -2.41 2.21", "Rh 2.91 -2.40 -0.47", "Rh -3.26 1.96 -0.47", "Rh 1.36 1.95 -3.13"]}}, "run_times": ["PBEsol relaxation of the host alone in the dipole's cell, with a search for lower electronic states, in our DFT code (630 atoms): 153 s on one H200.", "a search of a defect's sites and shapes, with the learned potential PET-MAD, 2 runs (243 to 630 atoms): 99 to 554 s each on 16 vCPUs (AMD EPYC, Intel Xeon).", "PBEsol relaxation of the defect in the dipole's cell, with a search for lower electronic states, in our DFT code, 5 runs (630 atoms): 136 to 151 s each on one H200.", "PBEsol single point of the host alone in the dipole's cell, on a finer mesh, in our DFT code (630 atoms): 138 s on one H200.", "PBEsol single point of the defect in the dipole's cell, on a finer mesh, in our DFT code, 2 runs (630 atoms): 132 to 134 s each on one H200.", "r²SCAN single point of the defect in the dipole's cell, with a search for lower electronic states, in our DFT code (630 atoms): 239 s on one H200.", "r²SCAN single point of the host alone in the dipole's cell, with a search for lower electronic states, in our DFT code (630 atoms): 235 s on one H200.", "RPBE single point of the defect in the dipole's cell, with a search for lower electronic states, in our DFT code (630 atoms): 142 s on one H200.", "RPBE single point of the host alone in the dipole's cell, with a search for lower electronic states, in our DFT code (630 atoms): 135 s on one H200.", "PBEsol relaxation of the host alone in the perfect supercell, with a search for lower electronic states, in our DFT code (243 atoms): 627 s on 16 vCPUs (AMD EPYC).", "PBEsol relaxation of the defect in the perfect supercell, with a search for lower electronic states, in our DFT code, 2 runs (243 atoms): 978 to 1,177 s each on 16 vCPUs (AMD EPYC, Intel Xeon).", "PBEsol single point of the host alone in the perfect supercell, on a finer mesh, in our DFT code (243 atoms): 26 s on one H100.", "PBEsol single point of the defect in the perfect supercell, on a finer mesh, in our DFT code (243 atoms): 23 s on one H200.", "r²SCAN single point of the defect in the perfect supercell, with a search for lower electronic states, in our DFT code (243 atoms): 1,011 s on 16 vCPUs (AMD EPYC).", "r²SCAN single point of the host alone in the perfect supercell, with a search for lower electronic states, in our DFT code (243 atoms): 1,103 s on 16 vCPUs (AMD EPYC).", "RPBE single point of the defect in the perfect supercell, with a search for lower electronic states, in our DFT code (243 atoms): 567 s on 16 vCPUs (AMD EPYC).", "RPBE single point of the host alone in the perfect supercell, with a search for lower electronic states, in our DFT code (243 atoms): 514 s on 16 vCPUs (AMD EPYC)."]}